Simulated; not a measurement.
{"formula": "CaLa3Rh4O12", "space_group": "Pm", "property": "magnetic ground state among collinear orders", "method": {"name": "r²SCAN", "program": "dft", "known_error": "On oxides and halides that come out as metals without a U in our tests, it told rightly whether a magnet has a net moment or is an antiferromagnet in 25 of 44, and gave moments to 32 of 38 that have no magnetic order. Its competing phases and elements may have used any of our builds. Put on one zero, their energies agreed within 0.13 meV per atom in nine of ten, but about one magnetic run in fifty ended in another state."}, "notes": ["The moments are spins alone, and a site's is that within a sphere whose radius is about 0.4 of its atom's shortest bond.", "A label such as Rh1 counts that element's sites, in the structure's order.", "Without a U, r²SCAN can turn an insulating oxide or halide with moments into a metal.", "r²SCAN can give a metal moments that are too large, or that the real one lacks, and can choose the wrong order."], "caution": "Some of these results are doubtful; see the notes after them.", "values": {"magnetic_order": "ferromagnetic", "kind_of_order_is_decided_in_this_method": false, "net_moment_μB_per_formula_unit": 0.98, "magnetisation_T": 0.047, "site_moments_μB": {"Rh1": 0.13, "Rh2": 0.14, "O1": 0.06, "O2": 0.05, "O3": 0.03}, "spin_polarisation_at_fermi_level_percent": -83, "list_of_orders": [{"order": "parallel spins", "energy_meV_per_magnetic_atom": 0}, {"order": "no moments", "energy_meV_per_magnetic_atom": 4.3}]}, "structure": {"cell": {"a": 5.471, "b": 7.823, "c": 5.718, "beta": 89.96}, "sites": [["Ca", "1a", 0.0006, 0, -0.0016], ["La", "1a", 0.4655, 0, 0.5021], ["La", "1b", 0.495, 0.5, 0.6189], ["La", "1b", 0.967, 0.5, 0.1155], ["Rh", "2c", 0.4816, 0.245, 0.0611], ["Rh", "2c", 0.9814, 0.2457, 0.5613], ["O", "1a", 0.5884, 0, 0.0882], ["O", "1a", 0.888, 0, 0.603], ["O", "1b", 0.0697, 0.5, 0.5328], ["O", "1b", 0.3907, 0.5, 0.039], ["O", "2c", 0.1735, 0.1975, 0.2573], ["O", "2c", 0.2878, 0.205, 0.7601], ["O", "2c", 0.6776, 0.295, 0.3597], ["O", "2c", 0.7806, 0.3001, 0.8556]], "relaxed_in": "r²SCAN", "starting_structure": "a guess, made by putting other elements into another crystal's structure, and relaxing or resizing it with learned potentials"}, "ground_state": {"method": "r²SCAN", "program": "dft", "energy_above_hull_meV_per_atom": 5}, "notes_on_the_results": {"notes": ["By their coarse meshes of k-points, the list's energies can be several meV off.", "The polarisation is averaged over about 0.1 eV, and is negative since it favours the minority spin.", "The magnetic order is undecided, since the lowest states are too close to rank with confidence. One of them has no moments, and the values are for another. The pairs that O bridges at over 140° are Rh–O–Rh at 3.83 to 3.99 Å (145 to 151°).", "No state is clearly lower than this one, of those found from seven collinear starts. The list's distances and energies, per Rh, are from rougher runs with fewer k-points, on the structure relaxed from parallel spins. With the two compared states relaxed and with the full k-points, the best other state lies 3.9 meV per Rh higher. One rougher run, whose opposed spins are slight within the atomic spheres, ended 1.7 meV per Rh above parallel spins, and isn't counted among the other states.", "The ground state's Fermi level lies about 0.3 eV below a gap of about 0.6 eV, with 1 hole between them for every 20 atoms. The majority spin has a gap of 0.96 eV, with the Fermi level within 0.05 eV of its lower edge."]}}